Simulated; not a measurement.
{"material": "P6₃mc ZnO(11-20) on Pnma LaYO₃(110)", "family": "junctions of semiconductors and insulators", "design": {"substrate": "LaYO3", "film": "ZnO", "fit": 1}, "method": "One abrupt interface between two stoichiometric slabs in vacuum, at 0 K, with the film strained to the substrate. Indices are on the axes of each space group's standard setting. Each crystal was relaxed beforehand in r²SCAN+rVV10 in VASP. The learned potential PET-MAD ranked its faces and endings, and with D3 chose the arrangement, and but for magnetic metals and some other magnets set the film's thinning and inner displacements and each slab's far face, which DFT holds as they are. r²SCAN+rVV10 in our DFT code (PAW, 480 eV, dipole correction) relaxed up to 6 Å on each side of the interface, and the same atoms of each slab alone, for up to three pairs of endings. The values are those of the pair with the highest work of separation less the cost of its two cuts, which is the potential's less what the bare slabs gain in DFT. Band edges are those of the unstrained bulk crystals in HSE06, plus any spin–orbit shift from r²SCAN in VASP, lined up by the atoms' potentials in each slab's middle, and followed to the interface along any field there.", "check_against_measurements": {"summary": "The valence offsets were compared with published measurements on 103 pairs, whatever face was measured, and the conduction offsets on 40, many of them derived from measured gaps. They were 0.91 and 0.93 eV off (root mean square). Half of the valence offsets were within 0.38 eV, but 19 missed by over 1 eV, and the worst by 3.9 eV. Sorted afterwards, those with a face that is said to be made neutral by a partly filled plane, or with a warning of a field, did no better than predicting no change, and those with a gap of over 6 eV were about 1.2 eV off. The work and the dipole are unchecked. About a fifth of the library was added after this comparison: most of its magnets, ordered alloys and semimetals, every crystal of over 24 atoms, and those with Pr, Nd or a noble gas.", "properties": {"valence offset": {"bar": "missed, with a mean error in a change of 0.92 eV, against a bar of 0.35 and 1.76 for predicting no change", "least_change_taken_as_resolved": "0.95 eV"}, "conduction offset": {"bar": "missed, with a mean error in a change of 0.70 eV, against a bar of 0.35 and 1.42 for predicting no change", "least_change_taken_as_resolved": "0.95 eV"}}}, "warnings": ["Nothing tests how far the two crystals would react in time, or whether this interface could be grown. Other faces, endings or oxygen contents can give very different values."], "caution": "Some of these results are doubtful; see the notes after them.", "substrate": {"formula": "LaYO3", "space_group": "Pnma", "lattice_lengths_A": [6.075, 8.487, 5.868], "face": "(110)", "cells_in_the_ending": 1, "outer_planes_before_relaxing": "La, O₂ at 0.4 Å, O at 0.9 Å, Y₂ at 1.5 Å (the cut goes through a plane of LaO₃, and leaves it partly filled, with O₂)", "on_the_relaxed_bare_face": "each element's outermost atom lies at a depth of 0.0 Å for La, 0.2 Å for O and 1.3 Å for Y", "hse06_gap_eV": 6.36, "r2scan_rvv10_gap_without_spin_orbit_coupling_eV": 4.99, "spin_orbit_coupling_included": true, "bare_ionisation_energy_eV": 5.27, "bare_electron_affinity_eV": -1.08}, "film": {"formula": "ZnO", "space_group": "P6_3mc", "lattice_lengths_A": [3.232, 3.232, 5.202], "face": "(11-20)", "cells_in_the_ending": 1, "outer_planes_before_relaxing": "Zn₂O₂, Zn₂O₂ at 1.6 Å", "on_the_relaxed_bare_face": "each element's outermost atom lies at a depth of 0.0 Å for O and 0.2 Å for Zn", "note": "The lattice lengths are the unstrained crystal's, and the bare levels the strained film's.", "hse06_gap_eV": 2.52, "r2scan_rvv10_gap_without_spin_orbit_coupling_eV": 1.19, "spin_orbit_coupling_included": true, "bare_ionisation_energy_eV": 7.18, "bare_electron_affinity_eV": 4.66}, "fit": "2 cells of ZnO(11-20) on 1 of LaYO₃(110), with [1-100] along [001], in 61.2 Å² and 192 atoms; the film is strained by +4.8% and +0.3% in the plane and −2.9% along its normal", "values": {"valence_offset_eV": -0.06, "conduction_offset_eV": -3.9, "work_of_separation_J_per_m2": 1.62, "shortest_distance_across_A": 1.91, "interface_dipole_eV": 1.84, "alignment": "between types I and II, as the two valence edges are nearly level"}, "standard_errors": {}, "definitions": {"valence_offset_eV": "The film's valence edge less the substrate's.", "conduction_offset_eV": "The film's conduction edge less the substrate's.", "work_of_separation_J_per_m2": "The energy to part the interface into two relaxed slabs, with the film still strained.", "shortest_distance_across_A": "The shortest distance between an atom of the substrate and one of the film.", "interface_dipole_eV": "How far joining raises the film's levels against the substrate's, from where a common vacuum level puts them."}, "search": ["the learned potential PET-MAD, with D3's dispersion, relaxed 32 placings, and has a work of separation of 1.69 J/m² for this one", "LaYO₃ ends, before relaxing and in one cell of its face, in La, O₂ at 0.4 Å, O at 0.9 Å, Y₂ at 1.5 Å (the cut goes through a plane of LaO₃, and leaves it partly filled, with O₂)", "ZnO ends, before relaxing and in one cell of its face, in Zn₂O₂, Zn₂O₂ at 1.6 Å"], "other_endings": [], "bonding": "shortest distance across 1.91 Å (Zn–O, the film's atom first); contacts within 1.17 times their covalent radii and 0.7 Å of both atoms' shortest: Zn–O 4.9 per nm² at 1.91–1.95 Å, O–Y 3.3 per nm² at 2.35–2.48 Å, O–La 1.6 per nm² at 2.36 Å", "structure": {"cell_A": [[5.868, 0.0, 0.0], [0.0, 10.437, 0.0], [0.0, 0.0, 56.0]], "symbols": "La O O O Y Y O O La O O La O O Y Y O O La O O La O O Y Y O O La O O La O O Y Y O O La O O La O O Y Y O O La O O La O O Y Y O O La O O La O O Y Y O O La O O La O O Y Y O O O La Zn Zn O O Zn Zn O O Zn Zn O O Zn Zn O O Zn Zn O O Zn Zn O O Zn Zn O O Zn Zn O O Zn Zn O O Zn Zn O O Zn Zn O O Zn Zn O O Zn Zn O O Zn Zn O O Zn Zn O O Zn Zn O O Zn Zn O O Zn Zn O O Zn Zn O O Zn Zn O O Zn Zn O O Zn Zn O O Zn Zn O O Zn Zn O O Zn Zn O O Zn Zn O O Zn Zn O O Zn Zn O O", "substrate_atoms": 80, "positions_from_the_learned_potential_A": [[0.0, 0.41, 7.4], [0.98, 8.81, 7.73], [3.73, 0.08, 7.81], [5.11, 2.58, 8.09], [3.12, 2.03, 8.78], [0.06, 7.21, 8.82], [1.22, 0.8, 9.33], [2.2, 3.8, 9.67], [2.73, 9.2, 9.56], [4.95, 5.61, 9.98], [1.75, 7.03, 10.04], [0.0, 3.44, 10.14], [5.05, 8.65, 10.15], [4.03, 1.31, 10.57], [5.86, 0.15, 11.2], [2.99, 5.4, 11.03], [1.8, 9.46, 11.75], [0.74, 2.08, 12.11], [0.1, 7.22, 12.16], [4.04, 3.84, 12.33], [1.2, 5.17, 12.46], [3.01, 1.76, 12.65], [3.7, 6.89, 12.67], [4.74, 10.0, 12.99], [2.93, 8.84, 13.61], [0.0, 3.62, 13.61], [1.13, 7.68, 14.22], [2.17, 0.34, 14.54], [2.84, 5.52, 14.59], [4.74, 2.06, 14.78], [1.81, 3.41, 14.9], [5.77, 10.39, 15.09], [5.1, 5.13, 15.14], [4.06, 8.23, 15.46], [0.0, 7.07, 16.08], [2.93, 1.85, 16.08], [1.81, 5.91, 16.69], [0.76, 9.01, 17.01], [0.09, 3.75, 17.06], [4.06, 0.29, 17.25], [1.13, 1.64, 17.37], [3.03, 8.62, 17.56], [3.7, 3.37, 17.61], [4.74, 6.47, 17.93], [2.93, 5.3, 18.55], [0.0, 0.08, 18.55], [1.13, 4.14, 19.16], [2.17, 7.24, 19.48], [2.84, 1.99, 19.53], [4.74, 8.96, 19.72], [1.81, 10.31, 19.84], [5.77, 6.85, 20.03], [5.1, 1.6, 20.08], [4.06, 4.7, 20.4], [0.0, 3.54, 21.01], [2.93, 8.75, 21.01], [1.75, 2.28, 21.62], [0.8, 5.46, 21.95], [0.13, 0.2, 22.04], [4.14, 7.21, 22.15], [1.12, 8.56, 22.29], [3.07, 5.16, 22.58], [3.71, 10.32, 22.44], [4.71, 3.03, 22.87], [2.96, 1.81, 23.39], [0.07, 6.96, 23.56], [1.31, 0.49, 24.18], [2.15, 3.61, 24.63], [2.96, 8.96, 24.37], [4.68, 5.43, 24.61], [2.06, 6.73, 24.53], [5.69, 3.28, 25.06], [5.12, 8.5, 24.91], [4.28, 1.02, 25.09], [0.13, 10.15, 25.96], [3.09, 5.54, 26.03], [2.36, 9.62, 26.6], [0.54, 1.75, 26.83], [3.93, 3.72, 26.71], [2.82, 1.66, 26.78], [2.63, 1.11, 48.35], [1.18, 3.72, 48.34], [2.86, 4.5, 48.59], [0.95, 1.89, 48.6], [5.76, 1.24, 47.11], [3.92, 3.85, 47.11], [5.79, 4.47, 47.06], [3.88, 1.86, 47.06], [2.84, 1.23, 45.46], [0.97, 3.84, 45.46], [2.86, 4.46, 45.5], [0.96, 1.85, 45.5], [5.79, 1.24, 43.93], [3.89, 3.85, 43.92], [5.78, 4.47, 43.92], [3.9, 1.86, 43.93], [2.85, 1.24, 42.36], [0.95, 3.85, 42.36], [2.84, 4.47, 42.36], [0.97, 1.86, 42.36], [5.79, 1.24, 40.79], [3.89, 3.85, 40.79], [5.78, 4.47, 40.79], [3.9, 1.86, 40.79], [2.85, 1.24, 39.22], [0.95, 3.85, 39.22], [2.84, 4.47, 39.22], [0.97, 1.86, 39.22], [5.79, 1.24, 37.65], [3.89, 3.85, 37.65], [5.78, 4.47, 37.65], [3.9, 1.86, 37.65], [2.85, 1.24, 36.08], [0.95, 3.85, 36.08], [2.84, 4.47, 36.08], [0.97, 1.86, 36.08], [5.79, 1.24, 34.51], [3.89, 3.85, 34.51], [5.78, 4.47, 34.51], [3.9, 1.86, 34.51], [2.82, 1.19, 33.04], [0.98, 3.86, 32.96], [2.86, 4.5, 32.94], [0.99, 1.87, 32.99], [5.78, 1.23, 31.48], [3.96, 3.84, 31.45], [5.85, 4.46, 31.34], [3.93, 1.85, 31.56], [2.86, 1.09, 30.11], [1.17, 3.85, 29.81], [3.03, 4.5, 29.82], [1.06, 1.85, 29.95], [5.76, 1.14, 28.57], [4.4, 3.79, 28.58], [0.28, 4.61, 28.24], [4.0, 1.86, 28.77], [2.63, 6.33, 48.35], [1.18, 8.94, 48.34], [2.86, 9.72, 48.59], [0.95, 7.11, 48.6], [5.76, 6.45, 47.11], [3.92, 9.06, 47.11], [5.79, 9.69, 47.06], [3.88, 7.08, 47.06], [2.84, 6.45, 45.46], [0.97, 9.06, 45.46], [2.86, 9.68, 45.5], [0.96, 7.07, 45.5], [5.79, 6.46, 43.93], [3.89, 9.07, 43.92], [5.78, 9.69, 43.92], [3.9, 7.08, 43.93], [2.85, 6.46, 42.36], [0.95, 9.07, 42.36], [2.84, 9.69, 42.36], [0.97, 7.08, 42.36], [5.79, 6.46, 40.79], [3.89, 9.07, 40.79], [5.78, 9.69, 40.79], [3.9, 7.08, 40.79], [2.85, 6.46, 39.22], [0.95, 9.07, 39.22], [2.84, 9.69, 39.22], [0.97, 7.08, 39.22], [5.79, 6.46, 37.65], [3.89, 9.07, 37.65], [5.78, 9.69, 37.65], [3.9, 7.08, 37.65], [2.85, 6.46, 36.08], [0.95, 9.07, 36.08], [2.84, 9.69, 36.08], [0.97, 7.08, 36.08], [5.79, 6.46, 34.51], [3.89, 9.07, 34.51], [5.78, 9.69, 34.51], [3.9, 7.08, 34.51], [2.86, 6.49, 32.93], [0.91, 9.06, 32.91], [2.82, 9.64, 32.91], [0.96, 7.07, 32.91], [5.78, 6.44, 31.38], [3.83, 9.03, 31.32], [5.72, 9.67, 31.33], [3.88, 7.05, 31.27], [2.78, 6.46, 29.71], [0.77, 9.08, 29.66], [2.7, 9.58, 29.74], [0.9, 7.11, 29.73], [5.51, 6.39, 28.46], [3.53, 8.94, 28.02], [5.43, 9.63, 28.15], [3.74, 6.9, 27.93]], "relaxed_positions_A": [[0.0, 0.41, 7.4], [0.98, 8.81, 7.73], [3.73, 0.08, 7.81], [5.11, 2.58, 8.09], [3.12, 2.03, 8.78], [0.06, 7.21, 8.82], [1.22, 0.8, 9.33], [2.2, 3.8, 9.67], [2.73, 9.2, 9.56], [4.95, 5.61, 9.98], [1.75, 7.03, 10.04], [0.0, 3.44, 10.14], [5.05, 8.65, 10.15], [4.03, 1.31, 10.57], [5.86, 0.15, 11.2], [2.99, 5.4, 11.03], [1.8, 9.46, 11.75], [0.74, 2.08, 12.11], [0.1, 7.22, 12.16], [4.04, 3.84, 12.33], [1.2, 5.17, 12.46], [3.01, 1.76, 12.65], [3.7, 6.89, 12.67], [4.74, 10.0, 12.99], [2.93, 8.84, 13.61], [0.0, 3.62, 13.61], [1.13, 7.68, 14.22], [2.17, 0.34, 14.54], [2.84, 5.52, 14.59], [4.74, 2.06, 14.78], [1.81, 3.41, 14.9], [5.77, 10.39, 15.09], [5.1, 5.13, 15.14], [4.06, 8.23, 15.46], [0.0, 7.07, 16.08], [2.93, 1.85, 16.08], [1.81, 5.91, 16.69], [0.76, 9.01, 17.01], [0.09, 3.75, 17.06], [4.06, 0.29, 17.25], [1.13, 1.64, 17.37], [3.03, 8.62, 17.56], [3.7, 3.37, 17.61], [4.74, 6.47, 17.93], [2.93, 5.3, 18.55], [0.0, 0.08, 18.55], [1.13, 4.14, 19.16], [2.17, 7.24, 19.48], [2.84, 1.99, 19.53], [4.74, 8.96, 19.72], [1.81, 10.31, 19.84], [5.77, 6.85, 20.03], [5.1, 1.6, 20.08], [4.06, 4.7, 20.4], [0.0, 3.54, 21.01], [2.93, 8.75, 21.01], [1.74, 2.3, 21.64], [0.79, 5.46, 21.98], [0.12, 0.2, 22.02], [4.13, 7.23, 22.19], [1.13, 8.56, 22.31], [3.07, 5.16, 22.56], [3.7, 10.32, 22.44], [4.72, 3.0, 22.86], [2.96, 1.8, 23.38], [0.07, 6.96, 23.57], [1.31, 0.52, 24.22], [2.17, 3.6, 24.69], [2.96, 8.96, 24.36], [4.69, 5.42, 24.6], [2.05, 6.73, 24.55], [5.7, 3.26, 25.03], [5.12, 8.48, 24.94], [4.28, 1.01, 25.1], [0.13, 10.15, 25.96], [3.1, 5.53, 26.01], [2.35, 9.63, 26.64], [0.53, 1.76, 26.86], [3.97, 3.73, 26.73], [2.82, 1.68, 26.76], [2.63, 1.09, 48.39], [1.18, 3.69, 48.38], [2.86, 4.47, 48.63], [0.95, 1.86, 48.63], [5.75, 1.21, 47.15], [3.92, 3.82, 47.15], [5.79, 4.44, 47.09], [3.88, 1.83, 47.09], [2.84, 1.21, 45.49], [0.97, 3.81, 45.49], [2.85, 4.43, 45.53], [0.95, 1.82, 45.53], [5.79, 1.22, 43.96], [3.89, 3.83, 43.96], [5.78, 4.44, 43.96], [3.9, 1.83, 43.96], [2.85, 1.22, 42.39], [0.95, 3.83, 42.39], [2.84, 4.44, 42.39], [0.97, 1.83, 42.39], [5.79, 1.22, 40.82], [3.89, 3.83, 40.82], [5.78, 4.44, 40.82], [3.9, 1.83, 40.82], [2.85, 1.22, 39.25], [0.95, 3.83, 39.25], [2.84, 4.44, 39.25], [0.97, 1.83, 39.25], [5.79, 1.22, 37.68], [3.89, 3.83, 37.68], [5.78, 4.44, 37.68], [3.9, 1.83, 37.68], [2.85, 1.22, 36.11], [0.95, 3.83, 36.11], [2.84, 4.44, 36.11], [0.97, 1.83, 36.11], [5.79, 1.22, 34.54], [3.89, 3.83, 34.54], [5.78, 4.44, 34.54], [3.9, 1.83, 34.54], [2.82, 1.16, 33.06], [0.98, 3.84, 32.98], [2.86, 4.48, 32.99], [0.98, 1.85, 33.02], [5.77, 1.22, 31.5], [3.95, 3.82, 31.47], [5.85, 4.44, 31.39], [3.92, 1.84, 31.6], [2.85, 1.08, 30.12], [1.16, 3.83, 29.84], [3.02, 4.49, 29.86], [1.04, 1.84, 29.99], [5.75, 1.15, 28.58], [4.39, 3.79, 28.6], [0.28, 4.62, 28.31], [3.99, 1.87, 28.8], [2.63, 6.3, 48.39], [1.18, 8.91, 48.38], [2.86, 9.69, 48.63], [0.95, 7.08, 48.63], [5.75, 6.43, 47.15], [3.92, 9.04, 47.15], [5.79, 9.66, 47.09], [3.88, 7.05, 47.09], [2.84, 6.42, 45.49], [0.97, 9.03, 45.49], [2.85, 9.65, 45.53], [0.95, 7.04, 45.53], [5.79, 6.44, 43.96], [3.89, 9.04, 43.96], [5.78, 9.66, 43.96], [3.9, 7.05, 43.96], [2.85, 6.44, 42.39], [0.95, 9.04, 42.39], [2.84, 9.66, 42.39], [0.97, 7.05, 42.39], [5.79, 6.44, 40.82], [3.89, 9.04, 40.82], [5.78, 9.66, 40.82], [3.9, 7.05, 40.82], [2.85, 6.44, 39.25], [0.95, 9.04, 39.25], [2.84, 9.66, 39.25], [0.97, 7.05, 39.25], [5.79, 6.44, 37.68], [3.89, 9.04, 37.68], [5.78, 9.66, 37.68], [3.9, 7.05, 37.68], [2.85, 6.44, 36.11], [0.95, 9.04, 36.11], [2.84, 9.66, 36.11], [0.97, 7.05, 36.11], [5.79, 6.44, 34.54], [3.89, 9.04, 34.54], [5.78, 9.66, 34.54], [3.9, 7.05, 34.54], [2.86, 6.46, 32.94], [0.91, 9.04, 32.93], [2.82, 9.62, 32.95], [0.95, 7.05, 32.95], [5.78, 6.42, 31.4], [3.83, 9.02, 31.34], [5.71, 9.66, 31.36], [3.88, 7.03, 31.31], [2.77, 6.45, 29.72], [0.77, 9.08, 29.67], [2.7, 9.57, 29.79], [0.9, 7.11, 29.77], [5.51, 6.4, 28.48], [3.53, 8.94, 28.03], [5.42, 9.63, 28.19], [3.73, 6.9, 27.97]], "largest_force_eV_per_A": 0.041}, "notes_on_the_results": {"warnings": ["LaYO₃'s bare levels, and so the dipole, are those of its partly filled plane, and may be far from a real surface's. So may the line-up, where the crystals hardly bond."]}, "run_times": ["structure search with the learned potential PET-MAD and D3 (192 atoms): 349 s on 16 vCPUs (Intel Xeon).", "r²SCAN+rVV10 potentials and edges of a bulk crystal in our DFT code, 2 runs (4 to 20 atoms): 4 to 8 s each on 16 vCPUs (AMD EPYC).", "HSE06 band edges of a bulk crystal in our DFT code (20 atoms): 29 s on 60 vCPUs (AMD EPYC).", "HSE06 band edges of a bulk crystal in our DFT code (4 atoms): 13 s on 16 vCPUs (Intel Xeon).", "r²SCAN+rVV10 relaxation of a slab in our DFT code, 3 runs (80 to 192 atoms): 66 to 604 s each on 16 vCPUs (AMD EPYC, Intel Xeon).", "r²SCAN+rVV10 single point of a slab in our DFT code, 3 runs (80 to 192 atoms): 45 to 187 s each on 16 vCPUs (AMD EPYC, Intel Xeon)."]}